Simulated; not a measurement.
{"material": "P2₁/c Bi₂O₃(010) on P4₂/mnm ZnF₂(101)", "family": "junctions of semiconductors and insulators", "design": {"substrate": "ZnF2", "film": "Bi2O3", "fit": 1}, "method": "One abrupt interface between two stoichiometric slabs in vacuum, at 0 K, with the film strained to the substrate. Indices are on the axes of each space group's standard setting. Each crystal was relaxed beforehand in r²SCAN+rVV10 in VASP. The learned potential PET-MAD ranked its faces and endings, and with D3 chose the arrangement, and but for magnetic metals and some other magnets set the film's thinning and inner displacements and each slab's far face, which DFT holds as they are. r²SCAN+rVV10 in our DFT code (PAW, 480 eV, dipole correction) relaxed up to 6 Å on each side of the interface, and the same atoms of each slab alone, for up to three pairs of endings. The values are those of the pair with the highest work of separation less the cost of its two cuts, which is the potential's less what the bare slabs gain in DFT. Band edges are those of the unstrained bulk crystals in HSE06, plus any spin–orbit shift, lined up by the atoms' potentials in each slab's middle, and followed to the interface along any field there. The spin–orbit shifts of Bi₂O₃ are HSE06's own, on that build. They're how far the whole zone's edges move, against the mean potential, when the coupling is turned on. The spin–orbit shifts of ZnF₂ are from r²SCAN in VASP.", "check_against_measurements": {"summary": "The valence offsets were compared with published measurements on 103 pairs, whatever face was measured, and the conduction offsets on 40, many of them derived from measured gaps. They were 0.91 and 0.93 eV off (root mean square). Half of the valence offsets were within 0.38 eV, but 19 missed by over 1 eV, and the worst by 3.9 eV. Sorted afterwards, those with a face that is said to be made neutral by a partly filled plane, or with a warning of a field, did no better than predicting no change, and those with a gap of over 6 eV were about 1.2 eV off. The work and the dipole are unchecked. About a fifth of the library was added after this comparison: most of its magnets, ordered alloys and semimetals, every crystal of over 24 atoms, and those with Pr, Nd or a noble gas.", "properties": {"valence offset": {"bar": "missed, with a mean error in a change of 0.92 eV, against a bar of 0.35 and 1.76 for predicting no change", "least_change_taken_as_resolved": "0.95 eV"}, "conduction offset": {"bar": "missed, with a mean error in a change of 0.70 eV, against a bar of 0.35 and 1.42 for predicting no change", "least_change_taken_as_resolved": "0.95 eV"}}}, "warnings": ["Nothing tests how far the two crystals would react in time, or whether this interface could be grown. Other faces, endings or oxygen contents can give very different values."], "caution": "Some of these results are doubtful; see the notes after them.", "substrate": {"formula": "ZnF2", "space_group": "P4_2/mnm", "lattice_lengths_A": [4.683, 4.683, 3.132], "face": "(101)", "cells_in_the_ending": 1, "outer_planes_before_relaxing": "F₂, Zn₂ at 0.8 Å, F₂ at 1.6 Å, F₂ at 2.6 Å", "on_the_relaxed_bare_face": "each element's outermost atom lies at a depth of 0.0 Å for F and 0.8 Å for Zn", "hse06_gap_eV": 6.15, "r2scan_rvv10_gap_without_spin_orbit_coupling_eV": 4.2, "spin_orbit_coupling_included": true, "bare_ionisation_energy_eV": 9.83, "bare_electron_affinity_eV": 3.68}, "film": {"formula": "Bi2O3", "space_group": "P2_1/c", "lattice_lengths_A": [5.869, 8.058, 7.445], "face": "(010)", "cells_in_the_ending": 1, "outer_planes_before_relaxing": "BiO, BiO₂ at 1.3 Å, BiO₂ at 2.0 Å", "on_the_relaxed_bare_face": "each element's outermost atom lies at a depth of 0.0 Å for O and 0.1 Å for Bi", "note": "The lattice lengths are the unstrained crystal's, and the bare levels the strained film's.", "hse06_gap_eV": 2.94, "r2scan_rvv10_gap_without_spin_orbit_coupling_eV": 2.6, "spin_orbit_coupling_included": true, "bare_ionisation_energy_eV": 5.7, "bare_electron_affinity_eV": 2.77}, "fit": "2 cells of Bi₂O₃(010) on 3 of ZnF₂(101), with [100] along [10-1], in 79.1 Å² and 226 atoms; the film is strained by +2.3% and −4.0% in the plane and +1.9% along its normal", "values": {"valence_offset_eV": 3.03, "conduction_offset_eV": -0.18, "work_of_separation_J_per_m2": 0.71, "shortest_distance_across_A": 1.89, "interface_dipole_eV": -1.09, "alignment": "straddling (type I), with the lower conduction edge in Bi₂O₃ and the higher valence edge in Bi₂O₃"}, "standard_errors": {}, "definitions": {"valence_offset_eV": "The film's valence edge less the substrate's.", "conduction_offset_eV": "The film's conduction edge less the substrate's.", "work_of_separation_J_per_m2": "The energy to part the interface into two relaxed slabs, with the film still strained.", "shortest_distance_across_A": "The shortest distance between an atom of the substrate and one of the film.", "interface_dipole_eV": "How far joining raises the film's levels against the substrate's, from where a common vacuum level puts them."}, "search": ["the learned potential PET-MAD, with D3's dispersion, relaxed 32 placings, and has a work of separation of 0.76 J/m² for this one", "ZnF₂ ends, before relaxing and in one cell of its face, in F₂, Zn₂ at 0.8 Å, F₂ at 1.6 Å, F₂ at 2.6 Å", "Bi₂O₃ ends, before relaxing and in one cell of its face, in BiO, BiO₂ at 1.3 Å, BiO₂ at 2.0 Å"], "other_endings": [], "bonding": "shortest distance across 1.89 Å (O–Zn, the film's atom first); contacts within 1.17 times their covalent radii and 0.7 Å of both atoms' shortest: O–Zn 2.5 per nm² at 1.89–1.91 Å, Bi–Zn 1.3 per nm² at 3.10 Å", "structure": {"cell_A": [[0.0, 5.634, 0.0], [-14.049, 0.0, 0.0], [0.0, 0.0, 51.2]], "symbols": "F F Zn Zn F F F F Zn Zn F F F F Zn Zn F F F F Zn Zn F F F F Zn Zn F F F F Zn Zn F F F F Zn Zn F F F F Zn Zn F F F F Zn Zn F F F F Zn Zn F F F F Zn Zn F F F F Zn Zn F F F F Zn Zn F F F F Zn Zn F F F F Zn Zn F F F F Zn Zn F F F F Zn Zn F F F F Zn Zn F F F F Zn Zn F F F F Zn Zn F F F F Zn Zn F F O Bi O Bi O O Bi O Bi O O Bi O Bi O O Bi O Bi O O Bi O Bi O O Bi O Bi O O Bi O Bi O O Bi O Bi O O Bi O Bi O O Bi O Bi O O Bi O Bi O O Bi O Bi O O Bi O Bi O O Bi O Bi O O Bi O Bi O O Bi O Bi O O Bi O Bi O O Bi O Bi O O Bi O Bi O O Bi O Bi O", "substrate_atoms": 126, "positions_from_the_learned_potential_A": [[-7.97, 3.61, 6.51], [-8.43, 0.8, 6.51], [-9.22, 4.87, 7.3], [-7.17, 2.05, 7.3], [-6.1, 0.37, 7.97], [-5.61, 3.18, 7.97], [-7.94, 1.88, 9.14], [-8.45, 4.7, 9.14], [-9.4, 3.05, 9.84], [-6.99, 0.24, 9.84], [-6.11, 4.24, 10.63], [-5.6, 1.42, 10.63], [-7.95, 0.15, 11.66], [-8.44, 2.97, 11.66], [-9.37, 1.33, 12.45], [-7.02, 4.15, 12.45], [-6.1, 2.51, 13.24], [-5.61, 5.33, 13.24], [-7.95, 4.04, 14.26], [-8.44, 1.23, 14.26], [-9.37, 5.22, 15.05], [-7.02, 2.41, 15.05], [-6.1, 0.77, 15.84], [-5.61, 3.59, 15.84], [-7.95, 2.3, 16.87], [-8.44, 5.12, 16.87], [-9.37, 3.48, 17.66], [-7.02, 0.67, 17.66], [-6.1, 4.66, 18.44], [-5.61, 1.84, 18.44], [-8.0, 0.58, 19.5], [-8.51, 3.37, 19.54], [-9.46, 1.72, 20.34], [-7.1, 4.56, 20.21], [-6.02, 2.98, 20.96], [-5.71, 0.17, 20.98], [-7.84, 4.34, 22.17], [-8.42, 1.64, 22.26], [-9.23, 5.46, 23.03], [-6.79, 2.67, 22.75], [-5.97, 1.22, 23.72], [-5.62, 4.0, 23.68], [-3.29, 3.61, 6.51], [-3.74, 0.8, 6.51], [-4.54, 4.87, 7.3], [-2.49, 2.05, 7.3], [-1.41, 0.37, 7.97], [-0.93, 3.18, 7.97], [-3.26, 1.88, 9.14], [-3.77, 4.7, 9.14], [-4.72, 3.05, 9.84], [-2.31, 0.24, 9.84], [-1.42, 4.24, 10.63], [-0.92, 1.42, 10.63], [-3.26, 0.15, 11.66], [-3.76, 2.97, 11.66], [-4.68, 1.33, 12.45], [-2.34, 4.15, 12.45], [-1.42, 2.51, 13.24], [-0.92, 5.33, 13.24], [-3.26, 4.04, 14.26], [-3.76, 1.23, 14.26], [-4.68, 5.22, 15.05], [-2.34, 2.41, 15.05], [-1.42, 0.77, 15.84], [-0.92, 3.59, 15.84], [-3.26, 2.3, 16.87], [-3.76, 5.12, 16.87], [-4.68, 3.48, 17.66], [-2.34, 0.67, 17.66], [-1.42, 4.66, 18.44], [-0.92, 1.84, 18.44], [-3.27, 0.52, 19.49], [-3.72, 3.37, 19.48], [-4.63, 1.74, 20.21], [-2.32, 4.53, 20.29], [-1.44, 2.96, 21.22], [-0.98, 0.17, 20.99], [-3.3, 4.47, 22.19], [-3.82, 1.6, 22.13], [-4.88, 5.55, 22.73], [-2.33, 2.66, 22.98], [-1.47, 0.92, 23.53], [-13.63, 4.31, 24.04], [-12.65, 3.61, 6.51], [-13.11, 0.8, 6.51], [-13.91, 4.87, 7.3], [-11.85, 2.05, 7.3], [-10.78, 0.37, 7.97], [-10.29, 3.18, 7.97], [-12.62, 1.88, 9.14], [-13.13, 4.7, 9.14], [-0.04, 3.05, 9.84], [-11.67, 0.24, 9.84], [-10.79, 4.24, 10.63], [-10.28, 1.42, 10.63], [-12.63, 0.15, 11.66], [-13.13, 2.97, 11.66], [0.0, 1.33, 12.45], [-11.71, 4.15, 12.45], [-10.78, 2.51, 13.24], [-10.29, 5.33, 13.24], [-12.63, 4.04, 14.26], [-13.13, 1.23, 14.26], [0.0, 5.22, 15.05], [-11.71, 2.41, 15.05], [-10.78, 0.77, 15.84], [-10.29, 3.59, 15.84], [-12.63, 2.3, 16.87], [-13.13, 5.12, 16.87], [0.0, 3.48, 17.66], [-11.71, 0.67, 17.66], [-10.78, 4.66, 18.44], [-10.29, 1.84, 18.44], [-12.55, 0.57, 19.49], [-13.11, 3.36, 19.44], [-14.04, 1.74, 20.18], [-11.57, 4.5, 20.21], [-10.84, 2.88, 21.15], [-10.16, 0.05, 21.21], [-12.75, 4.64, 21.74], [-13.27, 1.8, 22.01], [-13.98, 0.1, 22.76], [-12.26, 3.18, 23.01], [-12.07, 1.64, 24.21], [-10.72, 4.24, 23.53], [-5.82, 2.21, 44.69], [-4.86, 0.37, 44.6], [-6.44, 5.11, 43.53], [-8.95, 5.06, 43.42], [-10.81, 1.24, 43.24], [-3.87, 1.17, 42.87], [-5.86, 3.16, 42.8], [-8.27, 3.18, 42.67], [-9.96, 2.23, 41.58], [-8.77, 0.29, 41.51], [-5.26, 4.55, 40.57], [-6.35, 0.8, 40.44], [-4.7, 1.7, 39.33], [-9.25, 4.66, 39.29], [-7.36, 2.67, 39.16], [-7.25, 5.57, 38.71], [-5.36, 3.59, 38.58], [-9.91, 0.92, 38.54], [-8.23, 1.81, 37.41], [-9.36, 3.71, 37.27], [-5.84, 2.3, 36.5], [-4.72, 0.4, 36.36], [-6.4, 5.14, 35.22], [-8.87, 5.0, 35.19], [-10.77, 1.35, 35.05], [-3.85, 1.27, 34.6], [-5.73, 3.25, 34.47], [-8.21, 3.1, 34.44], [-9.89, 2.21, 33.3], [-8.77, 0.31, 33.16], [-5.26, 4.53, 32.39], [-6.38, 0.8, 32.25], [-4.7, 1.7, 31.12], [-9.25, 4.66, 31.08], [-7.36, 2.67, 30.95], [-7.25, 5.57, 30.5], [-5.36, 3.59, 30.37], [-9.93, 0.94, 30.39], [-8.26, 1.84, 29.2], [-9.31, 3.77, 29.06], [-5.93, 2.29, 28.3], [-4.73, 0.35, 28.2], [-6.39, 5.08, 27.11], [-8.81, 5.05, 26.9], [-10.78, 1.34, 26.84], [-3.89, 1.37, 26.55], [-5.74, 3.15, 26.34], [-8.17, 3.08, 26.31], [-9.83, 2.28, 25.14], [-8.89, 0.27, 24.88], [-12.85, 5.03, 44.69], [-11.89, 3.18, 44.6], [-13.46, 2.29, 43.53], [-1.93, 2.25, 43.42], [-3.79, 4.06, 43.24], [-10.89, 3.98, 42.87], [-12.89, 0.34, 42.8], [-1.25, 0.36, 42.67], [-2.94, 5.05, 41.58], [-1.75, 3.1, 41.51], [-12.28, 1.73, 40.57], [-13.38, 3.61, 40.44], [-11.72, 4.52, 39.33], [-2.22, 1.84, 39.29], [-0.34, 5.49, 39.16], [-0.23, 2.76, 38.71], [-12.38, 0.77, 38.58], [-2.89, 3.74, 38.54], [-1.2, 4.63, 37.41], [-2.33, 0.9, 37.27], [-12.87, 5.12, 36.5], [-11.74, 3.22, 36.36], [-13.42, 2.33, 35.22], [-1.85, 2.18, 35.19], [-3.74, 4.16, 35.05], [-10.87, 4.08, 34.6], [-12.76, 0.43, 34.47], [-1.18, 0.29, 34.44], [-2.87, 5.03, 33.3], [-1.74, 3.13, 33.16], [-12.28, 1.72, 32.39], [-13.4, 3.62, 32.25], [-11.72, 4.52, 31.12], [-2.22, 1.84, 31.08], [-0.34, 5.49, 30.95], [-0.23, 2.76, 30.5], [-12.37, 0.76, 30.36], [-2.89, 3.76, 30.38], [-1.22, 4.66, 29.19], [-2.24, 1.0, 29.03], [-12.91, 5.06, 28.27], [-11.75, 3.13, 28.12], [-13.44, 2.19, 27.07], [-1.81, 2.24, 26.87], [-3.78, 4.24, 26.95], [-10.85, 4.08, 26.47], [-12.73, 0.3, 26.26], [-1.31, 0.24, 26.27], [-2.98, 5.18, 25.17], [-2.26, 3.18, 24.82]], "relaxed_positions_A": [[-7.97, 3.61, 6.51], [-8.43, 0.8, 6.51], [-9.22, 4.87, 7.3], [-7.17, 2.05, 7.3], [-6.1, 0.37, 7.97], [-5.61, 3.18, 7.97], [-7.94, 1.88, 9.14], [-8.45, 4.7, 9.14], [-9.4, 3.05, 9.84], [-6.99, 0.24, 9.84], [-6.11, 4.24, 10.63], [-5.6, 1.42, 10.63], [-7.95, 0.15, 11.66], [-8.44, 2.97, 11.66], [-9.37, 1.33, 12.45], [-7.02, 4.15, 12.45], [-6.1, 2.51, 13.24], [-5.61, 5.33, 13.24], [-7.95, 4.04, 14.26], [-8.44, 1.23, 14.26], [-9.37, 5.22, 15.05], [-7.02, 2.41, 15.05], [-6.1, 0.77, 15.84], [-5.61, 3.59, 15.84], [-7.95, 2.3, 16.87], [-8.44, 5.12, 16.87], [-9.37, 3.48, 17.66], [-7.02, 0.67, 17.66], [-6.1, 4.66, 18.44], [-5.61, 1.84, 18.44], [-8.0, 0.58, 19.48], [-8.5, 3.37, 19.51], [-9.44, 1.74, 20.36], [-7.11, 4.57, 20.23], [-6.04, 2.98, 20.95], [-5.71, 0.17, 20.98], [-7.88, 4.34, 22.14], [-8.42, 1.64, 22.22], [-9.25, 5.46, 23.04], [-6.8, 2.67, 22.74], [-5.98, 1.22, 23.7], [-5.64, 4.01, 23.64], [-3.29, 3.61, 6.51], [-3.74, 0.8, 6.51], [-4.54, 4.87, 7.3], [-2.49, 2.05, 7.3], [-1.41, 0.37, 7.97], [-0.93, 3.18, 7.97], [-3.26, 1.88, 9.14], [-3.77, 4.7, 9.14], [-4.72, 3.05, 9.84], [-2.31, 0.24, 9.84], [-1.42, 4.24, 10.63], [-0.92, 1.42, 10.63], [-3.26, 0.15, 11.66], [-3.76, 2.97, 11.66], [-4.68, 1.33, 12.45], [-2.34, 4.15, 12.45], [-1.42, 2.51, 13.24], [-0.92, 5.33, 13.24], [-3.26, 4.04, 14.26], [-3.76, 1.23, 14.26], [-4.68, 5.22, 15.05], [-2.34, 2.41, 15.05], [-1.42, 0.77, 15.84], [-0.92, 3.59, 15.84], [-3.26, 2.3, 16.87], [-3.76, 5.12, 16.87], [-4.68, 3.48, 17.66], [-2.34, 0.67, 17.66], [-1.42, 4.66, 18.44], [-0.92, 1.84, 18.44], [-3.28, 0.53, 19.47], [-3.71, 3.37, 19.46], [-4.62, 1.75, 20.23], [-2.33, 4.55, 20.31], [-1.44, 2.96, 21.2], [-0.98, 0.17, 20.98], [-3.3, 4.48, 22.15], [-3.81, 1.62, 22.1], [-4.86, 5.57, 22.75], [-2.32, 2.67, 22.99], [-1.46, 0.93, 23.51], [-13.68, 4.28, 24.01], [-12.65, 3.61, 6.51], [-13.11, 0.8, 6.51], [-13.91, 4.87, 7.3], [-11.85, 2.05, 7.3], [-10.78, 0.37, 7.97], [-10.29, 3.18, 7.97], [-12.62, 1.88, 9.14], [-13.13, 4.7, 9.14], [-0.04, 3.05, 9.84], [-11.67, 0.24, 9.84], [-10.79, 4.24, 10.63], [-10.28, 1.42, 10.63], [-12.63, 0.15, 11.66], [-13.13, 2.97, 11.66], [0.0, 1.33, 12.45], [-11.71, 4.15, 12.45], [-10.78, 2.51, 13.24], [-10.29, 5.33, 13.24], [-12.63, 4.04, 14.26], [-13.13, 1.23, 14.26], [0.0, 5.22, 15.05], [-11.71, 2.41, 15.05], [-10.78, 0.77, 15.84], [-10.29, 3.59, 15.84], [-12.63, 2.3, 16.87], [-13.13, 5.12, 16.87], [0.0, 3.48, 17.66], [-11.71, 0.67, 17.66], [-10.78, 4.66, 18.44], [-10.29, 1.84, 18.44], [-12.57, 0.57, 19.47], [-13.1, 3.37, 19.41], [-14.04, 1.76, 20.19], [-11.57, 4.51, 20.22], [-10.83, 2.89, 21.11], [-10.17, 0.06, 21.19], [-12.78, 4.62, 21.72], [-13.24, 1.8, 21.99], [-13.96, 0.12, 22.78], [-12.29, 3.19, 23.03], [-12.08, 1.62, 24.18], [-10.75, 4.26, 23.52], [-5.83, 2.22, 44.69], [-4.87, 0.38, 44.6], [-6.45, 5.12, 43.53], [-8.96, 5.08, 43.42], [-10.82, 1.25, 43.24], [-3.88, 1.18, 42.87], [-5.87, 3.17, 42.8], [-8.28, 3.19, 42.67], [-9.97, 2.24, 41.58], [-8.78, 0.3, 41.51], [-5.27, 4.56, 40.57], [-6.36, 0.81, 40.44], [-4.71, 1.71, 39.33], [-9.26, 4.67, 39.29], [-7.37, 2.69, 39.16], [-7.26, 5.58, 38.71], [-5.37, 3.6, 38.57], [-9.92, 0.93, 38.54], [-8.24, 1.82, 37.41], [-9.37, 3.73, 37.27], [-5.85, 2.32, 36.5], [-4.73, 0.41, 36.36], [-6.41, 5.16, 35.22], [-8.88, 5.01, 35.19], [-10.78, 1.36, 35.05], [-3.86, 1.28, 34.6], [-5.74, 3.26, 34.47], [-8.22, 3.12, 34.44], [-9.9, 2.23, 33.3], [-8.78, 0.32, 33.16], [-5.27, 4.55, 32.39], [-6.39, 0.82, 32.25], [-4.71, 1.71, 31.12], [-9.26, 4.67, 31.08], [-7.37, 2.69, 30.95], [-7.26, 5.58, 30.5], [-5.38, 3.6, 30.4], [-9.93, 0.96, 30.38], [-8.27, 1.84, 29.2], [-9.3, 3.78, 29.05], [-5.92, 2.28, 28.28], [-4.74, 0.36, 28.23], [-6.38, 5.07, 27.12], [-8.8, 5.03, 26.91], [-10.78, 1.33, 26.83], [-3.88, 1.36, 26.57], [-5.72, 3.15, 26.34], [-8.17, 3.07, 26.29], [-9.84, 2.28, 25.15], [-8.9, 0.28, 24.86], [-12.86, 5.04, 44.69], [-11.9, 3.19, 44.6], [-13.47, 2.3, 43.53], [-1.94, 2.26, 43.42], [-3.8, 4.07, 43.24], [-10.9, 4.0, 42.87], [-12.9, 0.35, 42.8], [-1.26, 0.37, 42.67], [-2.95, 5.06, 41.58], [-1.76, 3.11, 41.51], [-12.29, 1.75, 40.57], [-13.39, 3.63, 40.44], [-11.73, 4.53, 39.33], [-2.23, 1.86, 39.29], [-0.35, 5.5, 39.16], [-0.24, 2.77, 38.71], [-12.4, 0.79, 38.57], [-2.9, 3.75, 38.54], [-1.21, 4.64, 37.41], [-2.34, 0.91, 37.27], [-12.88, 5.13, 36.5], [-11.75, 3.23, 36.36], [-13.43, 2.34, 35.22], [-1.86, 2.19, 35.19], [-3.75, 4.18, 35.05], [-10.88, 4.09, 34.6], [-12.77, 0.45, 34.47], [-1.19, 0.3, 34.44], [-2.88, 5.04, 33.3], [-1.75, 3.14, 33.16], [-12.29, 1.73, 32.39], [-13.41, 3.63, 32.25], [-11.73, 4.53, 31.12], [-2.23, 1.86, 31.08], [-0.35, 5.5, 30.95], [-0.24, 2.77, 30.5], [-12.39, 0.78, 30.39], [-2.89, 3.78, 30.38], [-1.23, 4.66, 29.2], [-2.23, 1.01, 29.01], [-12.89, 5.05, 28.25], [-11.75, 3.14, 28.14], [-13.43, 2.18, 27.08], [-1.82, 2.23, 26.89], [-3.78, 4.25, 26.95], [-10.84, 4.07, 26.47], [-12.72, 0.3, 26.27], [-1.32, 0.24, 26.25], [-2.99, 5.19, 25.19], [-2.28, 3.19, 24.81]], "largest_force_eV_per_A": 0.04}, "notes_on_the_results": {"warnings": ["The joined cell has rearranged, moving an atom of F in ZnF₂ by 1.5 Å, and another search could end elsewhere.", "The comparison with measurements had no search of the whole zone, and took every spin–orbit shift from r²SCAN, so it doesn't test how the edges of Bi₂O₃ are found here."]}, "run_times": ["structure search with the learned potential PET-MAD and D3 (226 atoms): 593 s on 16 vCPUs (AMD EPYC).", "r²SCAN+rVV10 potentials and edges of a bulk crystal in our DFT code, 2 runs (6 to 20 atoms): 5 to 8 s each on 16 vCPUs (AMD EPYC).", "HSE06 band edges of a bulk crystal in our DFT code (6 atoms): 7 s on 16 vCPUs (AMD EPYC).", "HSE06 band edges of a bulk crystal in our DFT code (20 atoms): 19 s on 60 vCPUs (Intel Xeon).", "r²SCAN+rVV10 relaxation of a slab in our DFT code, 3 runs (100 to 226 atoms): 60 to 2,572 s each on 16 vCPUs (AMD EPYC).", "r²SCAN+rVV10 single point of a slab in our DFT code, 3 runs (100 to 226 atoms): 39 to 225 s each on 16 vCPUs (AMD EPYC, Intel Xeon).", "HSE06 band edges of ZnF₂, at listed points and over the zone, in our DFT code (6 atoms): 7 s on 16 vCPUs (AMD EPYC).", "HSE06 band edges of Bi₂O₃, at listed points and over the zone, in our DFT code (20 atoms): 18 s on 16 vCPUs (AMD EPYC).", "HSE06 band edges of Bi₂O₃ over the zone, without and with spin–orbit coupling, each started from r²SCAN, in our DFT code (20 atoms): 169 s on 16 vCPUs (Intel Xeon)."]}